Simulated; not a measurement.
{"formula": "La6Al2SiS14", "space_group": "P3", "property": "Bader charges", "method": {"name": "r²SCAN, with Bader's analysis of the density", "program": "our DFT code", "known_error": "In our tests on over 100 crystals, our DFT code's and VASP's mean charges of an element differed by 0.01 e in the median, and by about 0.3 e at most, in perchlorates, where our DFT code's match a calculation with all the electrons."}, "notes": ["Sites are numbered by element in the order of the structure's list, and are given only where an element's atoms differ by 0.05 e or more.", "A Bader charge is not an oxidation state: in a salt it's usually smaller, and in an alloy it also counts how the atoms share the space.", "Our own script averages the atoms' charges, and gives any maximum of the density on a bond between two like atoms of a non-metal or metalloid to those atoms.", "The remaining notes are on the crystal's structure and ground state.", "The gap in r²SCAN is typically 20 to 30% too narrow, by our tests."], "structure": {"cell": {"a": 10.287, "c": 5.895}, "sites": [["La", "3d", 0.1009, 0.2999, 0], ["La", "3d", 0.46, 0.4311, 0.5121], ["Al", "1a", 0, 0, 0.5855], ["Al", "1b", "1/3", "2/3", 0.7407], ["Si", "1c", "2/3", "1/3", 0.0915], ["S", "1a", 0, 0, 0.2122], ["S", "1c", "2/3", "1/3", 0.7348], ["S", "3d", 0.1032, 0.5817, 0.9683], ["S", "3d", 0.1818, 0.4349, 0.5103], ["S", "3d", 0.2312, 0.1468, 0.73], ["S", "3d", 0.4487, 0.1903, 0.2288]], "relaxed_in": "r²SCAN", "starting_structure": "a guess, made by putting other elements into another crystal's structure, and relaxing or resizing it with learned potentials"}, "values": {"mean_charges_e": {"La": 1.96, "Al": 2.34, "Si": 2.72, "S": -1.37}, "charges_of_unlike_sites_e": {"S1": -1.44, "S2": -1.38, "S3": -1.35, "S4": -1.35, "S5": -1.39, "S6": -1.35}, "mean_basin_volumes_Å3": {"La": 20.8, "Al": 5.0, "Si": 5.5, "S": 28.6}}, "ground_state": {"method": "r²SCAN", "program": "our DFT code", "energy_above_hull_meV_per_atom": 0, "magnetic_order": "none"}, "run_times": {"this_property": ["Our DFT code, r²SCAN single point with Bader charges (23 atoms, 112 k-points): 14 s on 16 vCPUs (AMD EPYC)."]}}